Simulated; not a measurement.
{"material": "P-3m1 CaMg₂Bi₂(0001) on P-3m1 CaCd₂P₂(0001)", "family": "junctions of semiconductors and insulators", "design": {"substrate": "CaCd2P2", "film": "CaMg2Bi2", "fit": 1}, "method": "One abrupt interface between two stoichiometric slabs in vacuum, at 0 K, with the film strained to the substrate. Indices are on the axes of each space group's standard setting. Each crystal was relaxed beforehand in r²SCAN+rVV10 in VASP. The learned potential PET-MAD ranked its faces and endings, and with D3 chose the arrangement, and but for magnetic metals and some other magnets set the film's thinning and inner displacements and each slab's far face, which DFT holds as they are. r²SCAN+rVV10 in our DFT code (PAW, 480 eV, dipole correction) relaxed up to 6 Å on each side of the interface, and the same atoms of each slab alone, for up to three pairs of endings. The values are those of the pair with the highest work of separation less the cost of its two cuts, which is the potential's less what the bare slabs gain in DFT. Band edges are those of the unstrained bulk crystals in HSE06, plus any spin–orbit shift, lined up by the atoms' potentials in each slab's middle, and followed to the interface along any field there. The spin–orbit shifts of CaMg₂Bi₂ are HSE06's own, on that build. They're how far the whole zone's edges move, against the mean potential, when the coupling is turned on. The spin–orbit shifts of CaCd₂P₂ are from r²SCAN in VASP.", "check_against_measurements": {"summary": "The valence offsets were compared with published measurements on 103 pairs, whatever face was measured, and the conduction offsets on 40, many of them derived from measured gaps. They were 0.91 and 0.93 eV off (root mean square). Half of the valence offsets were within 0.38 eV, but 19 missed by over 1 eV, and the worst by 3.9 eV. Sorted afterwards, those with a face that is said to be made neutral by a partly filled plane, or with a warning of a field, did no better than predicting no change, and those with a gap of over 6 eV were about 1.2 eV off. The work and the dipole are unchecked. About a fifth of the library was added after this comparison: most of its magnets, ordered alloys and semimetals, every crystal of over 24 atoms, and those with Pr, Nd or a noble gas.", "properties": {"valence offset": {"bar": "missed, with a mean error in a change of 0.92 eV, against a bar of 0.35 and 1.76 for predicting no change", "least_change_taken_as_resolved": "0.95 eV"}, "conduction offset": {"bar": "missed, with a mean error in a change of 0.70 eV, against a bar of 0.35 and 1.42 for predicting no change", "least_change_taken_as_resolved": "0.95 eV"}}}, "warnings": ["Nothing tests how far the two crystals would react in time, or whether this interface could be grown. Other faces, endings or oxygen contents can give very different values."], "caution": "Some of these results are doubtful; see the notes after them.", "substrate": {"formula": "CaCd2P2", "space_group": "P-3m1", "lattice_lengths_A": [4.277, 4.277, 7.011], "face": "(0001)", "cells_in_the_ending": 1, "outer_planes_before_relaxing": "Cd, P at 0.9 Å, Ca at 2.5 Å", "on_the_relaxed_bare_face": "each element's outermost atom lies at a depth of 0.0 Å for Cd, 0.6 Å for P and 2.3 Å for Ca", "hse06_gap_eV": 1.62, "r2scan_rvv10_gap_without_spin_orbit_coupling_eV": 1.33, "spin_orbit_coupling_included": true, "bare_ionisation_energy_eV": 4.38, "bare_electron_affinity_eV": 2.76}, "film": {"formula": "CaMg2Bi2", "space_group": "P-3m1", "lattice_lengths_A": [4.734, 4.734, 7.651], "face": "(0001)", "cells_in_the_ending": 1, "outer_planes_before_relaxing": "Mg, Bi at 1.0 Å, Ca at 2.8 Å", "on_the_relaxed_bare_face": "each element's outermost atom lies at a depth of 0.0 Å for Mg, 0.5 Å for Bi and 2.4 Å for Ca", "note": "The lattice lengths are the unstrained crystal's, and the bare levels the strained film's.", "hse06_gap_eV": 0.5, "r2scan_rvv10_gap_without_spin_orbit_coupling_eV": 1.05, "spin_orbit_coupling_included": true, "bare_ionisation_energy_eV": 3.67, "bare_electron_affinity_eV": 3.16}, "fit": "3 cells of CaMg₂Bi₂(0001) on 4 of CaCd₂P₂(0001), with [01-10] along [11-20], in 63.4 Å² and 125 atoms; the film is strained by +4.3% and +4.3% in the plane and −2.8% along its normal", "values": {"valence_offset_eV": 1.0, "conduction_offset_eV": -0.12, "work_of_separation_J_per_m2": 0.91, "shortest_distance_across_A": 2.7, "interface_dipole_eV": 0.29, "alignment": "between types I and II, as the two conduction edges are nearly level"}, "standard_errors": {}, "definitions": {"valence_offset_eV": "The film's valence edge less the substrate's.", "conduction_offset_eV": "The film's conduction edge less the substrate's.", "work_of_separation_J_per_m2": "The energy to part the interface into two relaxed slabs, with the film still strained.", "shortest_distance_across_A": "The shortest distance between an atom of the substrate and one of the film.", "interface_dipole_eV": "How far joining raises the film's levels against the substrate's, from where a common vacuum level puts them."}, "search": ["the learned potential PET-MAD, with D3's dispersion, relaxed 32 placings, and has a work of separation of 0.97 J/m² for this one", "CaCd₂P₂ ends, before relaxing and in one cell of its face, in Cd, P at 0.9 Å, Ca at 2.5 Å", "CaMg₂Bi₂ ends, before relaxing and in one cell of its face, in Mg, Bi at 1.0 Å, Ca at 2.8 Å"], "other_endings": [], "bonding": "shortest distance across 2.70 Å (Mg–P, the film's atom first); contacts within 1.17 times their covalent radii and 0.7 Å of both atoms' shortest: Mg–P 4.7 per nm² at 2.70–2.71 Å, Mg–Cd 4.7 per nm² at 2.92–2.93 Å, Bi–Cd 4.7 per nm² at 2.98 Å", "structure": {"cell_A": [[8.555, 0.0, 0.0], [-4.277, 7.409, 0.0], [0.0, 0.0, 61.44]], "symbols": "Cd P Ca P Cd Cd P Ca P Cd Cd P Ca P Cd Cd P Ca P Cd Cd P Ca P Cd Cd P Ca P Cd Cd P Ca P Cd Cd P Ca P Cd Cd P Ca P Cd Cd P Ca P Cd Cd P Ca P Cd Cd P Ca P Cd Cd P Ca P Cd Cd P Ca P Cd Cd P Ca P Cd Cd P Ca P Cd Mg Bi Ca Bi Mg Mg Bi Ca Bi Mg Mg Bi Ca Bi Mg Mg Bi Ca Bi Mg Mg Bi Ca Bi Mg Mg Bi Ca Bi Mg Mg Bi Ca Bi Mg Mg Bi Ca Bi Mg Mg Bi Ca Bi Mg", "substrate_atoms": 80, "positions_from_the_learned_potential_A": [[2.14, 1.24, 6.82], [-0.0, 2.47, 7.36], [0.0, 0.0, 9.15], [2.14, 1.24, 10.8], [-0.0, 2.47, 11.64], [2.14, 1.23, 13.57], [-0.0, 2.47, 14.43], [0.0, 0.0, 16.11], [2.14, 1.23, 17.79], [-0.0, 2.47, 18.65], [2.14, 1.23, 20.58], [-0.0, 2.47, 21.44], [0.0, 0.0, 23.12], [2.14, 1.23, 24.8], [-0.0, 2.47, 25.66], [2.14, 1.23, 27.59], [0.01, 2.45, 28.42], [-4.28, 7.41, 30.27], [2.29, 0.89, 32.01], [0.53, 2.64, 32.74], [-0.0, 4.94, 6.82], [-2.14, 6.18, 7.36], [-2.14, 3.71, 9.15], [0.0, 4.94, 10.8], [-2.14, 6.17, 11.64], [-0.0, 4.94, 13.57], [-2.14, 6.17, 14.43], [6.42, 3.7, 16.11], [-0.0, 4.94, 17.79], [-2.14, 6.17, 18.65], [-0.0, 4.94, 20.58], [-2.14, 6.17, 21.44], [6.42, 3.7, 23.12], [-0.0, 4.94, 24.8], [-2.14, 6.17, 25.66], [-0.0, 4.94, 27.59], [-2.17, 6.17, 28.43], [-2.03, 3.7, 30.04], [0.0, 4.94, 31.68], [-2.25, 5.63, 32.75], [6.41, 1.24, 6.82], [4.27, 2.47, 7.36], [4.28, 0.0, 9.15], [6.42, 1.24, 10.8], [4.28, 2.47, 11.64], [6.42, 1.23, 13.57], [4.28, 2.47, 14.43], [4.28, -0.0, 16.11], [6.42, 1.23, 17.79], [4.28, 2.47, 18.65], [6.42, 1.23, 20.58], [4.28, 2.47, 21.44], [4.28, -0.0, 23.12], [6.42, 1.23, 24.8], [4.28, 2.47, 25.66], [6.42, 1.23, 27.59], [4.28, 2.47, 28.48], [-0.06, 7.32, 30.04], [6.64, 1.53, 32.0], [4.28, 2.46, 32.26], [4.27, 4.94, 6.82], [2.13, 6.18, 7.36], [2.14, 3.71, 9.15], [4.28, 4.94, 10.8], [2.14, 6.17, 11.64], [4.28, 4.94, 13.57], [2.14, 6.17, 14.43], [2.14, 3.7, 16.11], [4.28, 4.94, 17.79], [2.14, 6.17, 18.65], [4.28, 4.94, 20.58], [2.14, 6.17, 21.44], [2.14, 3.7, 23.12], [4.28, 4.94, 24.8], [2.14, 6.17, 25.66], [4.28, 4.94, 27.59], [2.15, 6.19, 28.43], [2.09, 3.8, 30.04], [3.92, 4.98, 32.0], [1.73, 6.54, 32.74], [1.43, 2.48, 54.62], [2.85, 0.01, 54.16], [4.28, 2.47, 52.26], [1.43, 2.48, 50.49], [2.85, 0.0, 49.56], [1.43, 2.48, 47.55], [2.85, 0.01, 46.62], [4.28, 2.48, 44.84], [1.43, 2.48, 43.05], [2.85, 0.0, 42.12], [1.43, 2.48, 40.11], [2.85, 0.02, 39.19], [4.29, 2.47, 37.36], [1.31, 2.59, 35.61], [2.84, 0.35, 34.59], [-2.85, 4.95, 54.62], [-1.43, 2.48, 54.16], [0.01, 4.94, 52.26], [-2.85, 4.94, 50.49], [-1.42, 2.47, 49.56], [-2.85, 4.95, 47.55], [-1.42, 2.48, 46.62], [0.0, 4.94, 44.84], [-2.85, 4.94, 43.05], [-1.42, 2.47, 42.12], [-2.85, 4.95, 40.11], [7.12, 2.46, 39.19], [0.0, 4.94, 37.44], [-2.68, 4.97, 35.61], [6.84, 2.28, 34.59], [5.7, 0.01, 54.62], [2.85, 4.95, 54.16], [0.01, 0.0, 52.26], [5.71, 0.01, 50.49], [2.85, 4.94, 49.56], [5.71, 0.01, 47.55], [2.85, 4.95, 46.62], [0.0, 0.01, 44.84], [5.71, 0.01, 43.05], [2.85, 4.94, 42.12], [5.71, 0.01, 40.11], [2.87, 4.94, 39.19], [4.28, 7.4, 37.32], [1.38, 7.24, 35.61], [3.16, 4.76, 34.58]], "relaxed_positions_A": [[2.14, 1.24, 6.82], [-0.0, 2.47, 7.36], [0.0, 0.0, 9.15], [2.14, 1.24, 10.8], [0.0, 2.47, 11.64], [2.14, 1.23, 13.57], [0.0, 2.47, 14.43], [0.0, 0.0, 16.11], [2.14, 1.23, 17.79], [0.0, 2.47, 18.65], [2.14, 1.23, 20.58], [0.0, 2.47, 21.44], [0.0, 0.0, 23.12], [2.14, 1.23, 24.8], [0.0, 2.47, 25.66], [2.14, 1.23, 27.59], [0.01, 2.45, 28.43], [-4.28, 7.41, 30.29], [2.28, 0.9, 31.99], [0.53, 2.64, 32.76], [-0.0, 4.94, 6.82], [-2.14, 6.18, 7.36], [-2.14, 3.71, 9.15], [0.0, 4.94, 10.8], [-2.14, 6.17, 11.64], [0.0, 4.94, 13.57], [-2.14, 6.17, 14.43], [6.42, 3.7, 16.11], [0.0, 4.94, 17.79], [-2.14, 6.17, 18.65], [0.0, 4.94, 20.58], [-2.14, 6.17, 21.44], [6.42, 3.7, 23.12], [0.0, 4.94, 24.8], [-2.14, 6.17, 25.66], [0.0, 4.94, 27.59], [-2.16, 6.17, 28.43], [-2.04, 3.71, 30.06], [0.0, 4.95, 31.71], [-2.26, 5.63, 32.76], [6.41, 1.24, 6.82], [4.27, 2.47, 7.36], [4.28, 0.0, 9.15], [6.42, 1.24, 10.8], [4.28, 2.47, 11.64], [6.42, 1.23, 13.57], [4.28, 2.47, 14.43], [4.28, 0.0, 16.11], [6.42, 1.23, 17.79], [4.28, 2.47, 18.65], [6.42, 1.23, 20.58], [4.28, 2.47, 21.44], [4.28, 0.0, 23.12], [6.42, 1.23, 24.8], [4.28, 2.47, 25.66], [6.42, 1.23, 27.59], [4.28, 2.47, 28.48], [-0.04, 7.32, 30.06], [6.63, 1.53, 32.0], [4.28, 2.46, 32.28], [4.27, 4.94, 6.82], [2.13, 6.18, 7.36], [2.14, 3.71, 9.15], [4.28, 4.94, 10.8], [2.14, 6.17, 11.64], [4.28, 4.94, 13.57], [2.14, 6.17, 14.43], [2.14, 3.7, 16.11], [4.28, 4.94, 17.79], [2.14, 6.17, 18.65], [4.28, 4.94, 20.58], [2.14, 6.17, 21.44], [2.14, 3.7, 23.12], [4.28, 4.94, 24.8], [2.14, 6.17, 25.66], [4.28, 4.94, 27.59], [2.15, 6.19, 28.43], [2.09, 3.79, 30.06], [3.91, 4.98, 32.0], [1.74, 6.54, 32.77], [1.43, 2.47, 54.62], [2.85, 0.0, 54.17], [4.28, 2.47, 52.27], [1.43, 2.47, 50.5], [2.85, 0.0, 49.57], [1.43, 2.47, 47.56], [2.85, 0.0, 46.63], [4.28, 2.47, 44.85], [1.43, 2.47, 43.06], [2.85, 0.0, 42.13], [1.43, 2.47, 40.12], [2.85, 0.02, 39.18], [4.28, 2.47, 37.39], [1.31, 2.6, 35.64], [2.84, 0.36, 34.59], [-2.85, 4.94, 54.62], [-1.43, 2.47, 54.17], [0.01, 4.94, 52.27], [-2.85, 4.94, 50.5], [-1.42, 2.47, 49.57], [-2.85, 4.94, 47.56], [-1.42, 2.47, 46.63], [0.0, 4.94, 44.85], [-2.85, 4.94, 43.06], [-1.42, 2.47, 42.13], [-2.85, 4.94, 40.12], [7.12, 2.46, 39.18], [0.0, 4.94, 37.48], [-2.67, 4.98, 35.64], [6.82, 2.28, 34.59], [5.7, 0.01, 54.62], [2.85, 4.94, 54.17], [0.01, 0.0, 52.27], [5.71, 0.0, 50.5], [2.85, 4.94, 49.57], [5.71, 0.01, 47.56], [2.85, 4.94, 46.63], [0.0, 0.0, 44.85], [5.71, 0.0, 43.06], [2.85, 4.94, 42.13], [5.71, 0.01, 40.12], [2.87, 4.94, 39.18], [4.28, 7.41, 37.34], [1.37, 7.24, 35.64], [3.17, 4.76, 34.59]], "largest_force_eV_per_A": 0.029}, "notes_on_the_results": {"warnings": ["The comparison with measurements had no search of the whole zone, and took every spin–orbit shift from r²SCAN, so it doesn't test how the edges of CaMg₂Bi₂ are found here."]}, "run_times": ["structure search with the learned potential PET-MAD and D3 (125 atoms): 242 s on 16 vCPUs (AMD EPYC).", "r²SCAN+rVV10 potentials and edges of a bulk crystal in our DFT code, 2 runs (5 atoms): 5 to 6 s each on 16 vCPUs (AMD EPYC).", "HSE06 band edges of a bulk crystal in our DFT code, 2 runs (5 atoms): 10 to 15 s each on 16 vCPUs (AMD EPYC).", "r²SCAN+rVV10 relaxation of a slab in our DFT code, 3 runs (45 to 125 atoms): 52 to 237 s each on 16 vCPUs (AMD EPYC, Intel Xeon).", "r²SCAN+rVV10 single point of a slab in our DFT code, 3 runs (45 to 125 atoms): 38 to 282 s each on 16 vCPUs (AMD EPYC).", "HSE06 band edges of CaCd₂P₂, at listed points and over the zone, in our DFT code (5 atoms): 14 s on 16 vCPUs (AMD EPYC).", "HSE06 band edges of CaMg₂Bi₂, at listed points and over the zone, in our DFT code (5 atoms): 13 s on 16 vCPUs (AMD EPYC).", "HSE06 band edges of CaMg₂Bi₂ over the zone, without and with spin–orbit coupling, each started from r²SCAN, in our DFT code (5 atoms): 109 s on 16 vCPUs (Intel Xeon)."]}